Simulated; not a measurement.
{"formula": "Zr5Mn4Pt", "space_group": "P4/mmm", "property": "plasma frequency and Fermi velocity", "method": {"name": "r²SCAN", "program": "The DFT code and BoltzTraP2 26.3.1", "known_error": "In our tests on 28 metals, its plasma frequencies missed the measured ones by 13% in the median and were mostly too high, most of all in the magnets Fe and FeSn, at 1.7 and 2.6 times the measured."}, "notes": ["BoltzTraP2 interpolated the bands from 1050 irreducible k-points. The sums over the Fermi surface are at 300 K, without spin–orbit coupling. The plasma frequency is Drude's, unscreened. All electrons are taken to have one mean free path λ, which isn't calculated. Correlations that make electrons heavier are left out.", "These are the figures of the magnetic order that is given, and can change much with that order.", "The remaining notes are on the crystal's structure and ground state.", "r²SCAN can give a metal moments that are too large, or that the real one lacks, and can choose the wrong order.", "r²SCAN's large moments on Mn made several metals' volumes over 5% too large in our tests."], "values": {"plasma_frequency_eV": 3.69, "rms_fermi_velocity_1e5_m_per_s": 2.95, "resistivity_times_mean_free_path_1e-16_ohm_m2": 11.6, "lowest_plasma_frequency_eV": 1.47, "highest_plasma_frequency_eV": 4.4, "resistivity_times_mean_free_path_along_best_axis_1e-16_ohm_m2": 8.25, "resistivity_times_mean_free_path_along_worst_axis_1e-16_ohm_m2": 61.4}, "structure": {"cell": {"a": 3.274, "c": 17.543}, "sites": [["Zr", "1a", 0, 0, 0], ["Zr", "2g", 0, 0, 0.2014], ["Zr", "2g", 0, 0, 0.4022], ["Mn", "2h", 0.5, 0.5, 0.0996], ["Mn", "2h", 0.5, 0.5, 0.3038], ["Pt", "1d", 0.5, 0.5, 0.5]], "relaxed_in": "r²SCAN", "starting_structure": "a guess, made by putting other elements into a known structure and scaling its cell"}, "ground_state": {"method": "r²SCAN", "program": "dft", "energy_above_hull_meV_per_atom": 138, "magnetic_order": "antiferromagnetic"}, "notes_on_the_results": {"notes": ["The plasma frequency is 4.40 eV in the ab plane and 1.47 along c, with a root mean square of 3.69. On their own k-mesh, these sums have 1.13 states per eV and atom at the Fermi level.", "The resistivity times λ is 8.25 × 10⁻¹⁶ Ω m² in the ab plane and 61.4 along c, with a harmonic mean of 11.6."]}, "run_times": {"this_property": ["r²SCAN single point with band energies, 17 runs (20 atoms, 242 k-points, spin-polarised): from 51 s (bands at 90 k-points) to 2.1 min (bands at 160 k-points) on 16 vCPUs (AMD EPYC), summing to 27 min.", "BoltzTraP2, band interpolation and Boltzmann transport, 5 runs (20 atoms, 44 bands): from 5 s (36 irreducible k-points) to 14 s (1,050 irreducible k-points) on 4 vCPUs (AMD EPYC), summing to 40 s.", "Together these used 7.4 vCPU-hours."]}}